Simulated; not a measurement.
{"material": "F-43m ZnS(100) on R-3m B₆O(01-12)", "family": "junctions of semiconductors and insulators", "design": {"substrate": "B6O", "film": "ZnS", "fit": 1}, "method": "One abrupt interface between two stoichiometric slabs in vacuum, at 0 K, with the film strained to the substrate. Indices are on the axes of each space group's standard setting. Each crystal was relaxed beforehand in r²SCAN+rVV10 in VASP. The learned potential PET-MAD ranked its faces and endings, and with D3 chose the arrangement, and but for magnetic metals and some other magnets set the film's thinning and inner displacements and each slab's far face, which DFT holds as they are. r²SCAN+rVV10 in our DFT code (PAW, 480 eV, dipole correction) relaxed up to 6 Å on each side of the interface, and the same atoms of each slab alone, for up to three pairs of endings. The values are those of the pair with the highest work of separation less the cost of its two cuts, which is the potential's less what the bare slabs gain in DFT. Band edges are those of the unstrained bulk crystals in HSE06, plus any spin–orbit shift from r²SCAN in VASP, lined up by the atoms' potentials in each slab's middle, and followed to the interface along any field there.", "check_against_measurements": {"summary": "The valence offsets were compared with published measurements on 103 pairs, whatever face was measured, and the conduction offsets on 40, many of them derived from measured gaps. They were 0.91 and 0.93 eV off (root mean square). Half of the valence offsets were within 0.38 eV, but 19 missed by over 1 eV, and the worst by 3.9 eV. Sorted afterwards, those with a face that is said to be made neutral by a partly filled plane, or with a warning of a field, did no better than predicting no change, and those with a gap of over 6 eV were about 1.2 eV off. The work and the dipole are unchecked. About a fifth of the library was added after this comparison: most of its magnets, ordered alloys and semimetals, every crystal of over 24 atoms, and those with Pr, Nd or a noble gas.", "properties": {"valence offset": {"bar": "missed, with a mean error in a change of 0.92 eV, against a bar of 0.35 and 1.76 for predicting no change", "least_change_taken_as_resolved": "0.95 eV"}, "conduction offset": {"bar": "missed, with a mean error in a change of 0.70 eV, against a bar of 0.35 and 1.42 for predicting no change", "least_change_taken_as_resolved": "0.95 eV"}}}, "known_limit": "Our DFT code often warns that a k-mesh, which is shifted off Γ, lacks the crystal's symmetry. For 107 bulk crystals with that warning, the HSE06 gaps were within 0.1 eV of VASP's. Its effect on the slabs is untested.", "warnings": ["Nothing tests how far the two crystals would react in time, or whether this interface could be grown. Other faces, endings or oxygen contents can give very different values."], "caution": "Some of these results are doubtful; see the notes after them.", "substrate": {"formula": "B6O", "space_group": "R-3m", "lattice_lengths_A": [5.373, 5.373, 12.259], "face": "(01-12)", "cells_in_the_ending": 1, "outer_planes_before_relaxing": "B₃, O at 0.6 Å, B₂ at 1.0 Å, B₂ at 1.5 Å", "on_the_relaxed_bare_face": "each element's outermost atom lies at a depth of 0.0 Å for B and 0.5 Å for O", "hse06_gap_eV": 2.8, "r2scan_rvv10_gap_without_spin_orbit_coupling_eV": 2.11, "spin_orbit_coupling_included": false, "bare_ionisation_energy_eV": 6.37, "bare_electron_affinity_eV": 3.56}, "film": {"formula": "ZnS", "space_group": "F-43m", "lattice_lengths_A": [5.37, 5.37, 5.37], "face": "(100)", "cells_in_the_ending": 2, "outer_planes_before_relaxing": "Zn, S₂ at 1.3 Å, Zn₂ at 2.7 Å", "on_the_relaxed_bare_face": "each element's outermost atom lies at a depth of 0.0 Å for Zn and 0.2 Å for S", "note": "The lattice lengths are the unstrained crystal's, and the bare levels the strained film's.", "hse06_gap_eV": 3.4, "r2scan_rvv10_gap_without_spin_orbit_coupling_eV": 2.7, "spin_orbit_coupling_included": true, "bare_ionisation_energy_eV": 6.23, "bare_electron_affinity_eV": 2.83}, "fit": "2 cells of ZnS(100) on 1 of B₆O(01-12), with [001] along [01-1-1], in 27.6 Å² and 98 atoms; the film is strained by +0.0% and −4.5% in the plane and +2.8% along its normal", "values": {"valence_offset_eV": -0.93, "conduction_offset_eV": -0.33, "work_of_separation_J_per_m2": 2.53, "shortest_distance_across_A": 1.91, "interface_dipole_eV": -1.06, "alignment": "staggered (type II), with the lower conduction edge in ZnS and the higher valence edge in B₆O"}, "standard_errors": {}, "definitions": {"valence_offset_eV": "The film's valence edge less the substrate's.", "conduction_offset_eV": "The film's conduction edge less the substrate's.", "work_of_separation_J_per_m2": "The energy to part the interface into two relaxed slabs, with the film still strained.", "shortest_distance_across_A": "The shortest distance between an atom of the substrate and one of the film.", "interface_dipole_eV": "How far joining raises the film's levels against the substrate's, from where a common vacuum level puts them."}, "search": ["the learned potential PET-MAD, with D3's dispersion, relaxed 32 placings of 2 pairs of endings, and has a work of separation of 3.07 J/m² for this one", "B₆O ends, before relaxing and in one cell of its face, in B₃, O at 0.6 Å, B₂ at 1.0 Å, B₂ at 1.5 Å", "ZnS(100) is made neutral by a partly filled outer plane, and ends, before relaxing and in 2 cells of its face, in Zn, S₂ at 1.3 Å, Zn₂ at 2.7 Å"], "other_endings": ["in the same DFT with ZnS ending in S, Zn₂ at 1.3 Å, S₂ at 2.7 Å, which ranks 0.54 J/m² behind: valence offset −0.31 eV, conduction offset +0.29 eV, dipole +1.43 eV and work of separation 2.27 J/m², with a bare ionisation energy of 8.10 eV for ZnS and S–B nearest across (its joined cell's furthest atom, of Zn, moved 0.68 Å)"], "bonding": "shortest distance across 1.91 Å (S–B, the film's atom first); contacts within 1.17 times their covalent radii and 0.7 Å of both atoms' shortest: S–B 7.3 per nm² at 1.91–1.96 Å, Zn–B 3.6 per nm² at 2.01 Å, Zn–O 3.6 per nm² at 2.10 Å", "structure": {"cell_A": [[5.13, 0.0, 0.0], [0.0, 5.373, 0.0], [0.0, 0.0, 50.4]], "symbols": "B B B O B B B B B B O B B B B B B O B B B B B B O B B B B B B O B B B B B B O B B B B B B O B B B B B B O B B B B B B O B B B B B B O B B B Zn S S Zn Zn S S Zn Zn S S Zn Zn S S Zn Zn S S Zn Zn S S Zn Zn S S Zn", "substrate_atoms": 70, "positions_from_the_learned_potential_A": [[0.87, 2.69, 7.18], [2.25, 1.88, 7.44], [2.25, 3.5, 7.45], [0.12, 0.0, 7.75], [0.74, 1.2, 8.1], [0.74, 4.17, 8.1], [3.31, 2.69, 8.54], [4.96, 2.69, 8.57], [2.32, 4.12, 9.04], [2.32, 1.25, 9.04], [2.94, 0.0, 9.5], [0.78, 3.56, 9.81], [0.78, 1.81, 9.81], [2.29, 2.69, 10.06], [3.66, 0.0, 10.79], [0.05, 4.48, 11.02], [0.05, 0.9, 11.02], [3.0, 2.69, 11.37], [3.64, 3.96, 11.81], [3.64, 1.41, 11.81], [0.98, 0.0, 12.25], [2.67, 0.0, 12.28], [0.01, 1.41, 12.72], [0.01, 3.96, 12.72], [0.63, 2.69, 13.17], [3.6, 0.89, 13.51], [3.6, 4.48, 13.51], [5.11, 0.0, 13.76], [1.34, 2.69, 14.48], [2.86, 1.8, 14.73], [2.86, 3.58, 14.73], [0.69, 0.0, 15.07], [1.32, 1.27, 15.52], [1.32, 4.1, 15.52], [3.79, 2.69, 15.96], [0.35, 2.69, 15.99], [2.82, 4.1, 16.43], [2.82, 1.27, 16.43], [3.44, 0.0, 16.87], [1.28, 3.58, 17.22], [1.28, 1.8, 17.22], [2.8, 2.69, 17.47], [4.15, 0.0, 18.18], [0.54, 4.48, 18.43], [0.54, 0.89, 18.43], [3.51, 2.69, 18.77], [4.13, 3.96, 19.22], [4.13, 1.41, 19.22], [1.47, 0.0, 19.66], [3.16, 0.0, 19.69], [0.5, 1.41, 20.13], [0.5, 3.96, 20.13], [1.13, 2.69, 20.56], [4.09, 0.89, 20.91], [4.08, 4.48, 20.93], [0.47, 5.37, 21.16], [1.84, 2.69, 21.87], [3.35, 1.8, 22.11], [3.35, 3.56, 22.16], [1.19, 5.36, 22.47], [1.82, 1.27, 22.86], [1.81, 4.1, 22.94], [4.28, 2.65, 23.37], [0.83, 2.69, 23.38], [3.35, 4.08, 23.87], [3.3, 1.19, 23.77], [3.94, 5.35, 24.22], [1.83, 3.47, 24.66], [1.76, 1.75, 24.52], [3.28, 2.54, 24.86], [2.63, 0.4, 43.22], [4.09, 1.9, 42.99], [1.17, 4.27, 42.99], [2.63, 3.08, 41.58], [0.06, 0.4, 41.55], [3.9, 4.43, 40.18], [1.37, 1.73, 40.18], [2.63, 0.4, 38.78], [0.07, 3.08, 38.8], [3.92, 1.74, 37.42], [1.35, 4.42, 37.42], [2.63, 3.08, 36.05], [0.07, 0.39, 36.05], [3.92, 4.42, 34.67], [1.35, 1.74, 34.67], [2.63, 0.39, 33.29], [0.07, 3.08, 33.29], [3.92, 1.74, 31.91], [1.35, 4.42, 31.91], [2.64, 3.08, 30.52], [0.07, 0.4, 30.55], [3.9, 4.48, 29.15], [1.38, 1.67, 29.15], [2.63, 0.35, 27.65], [0.12, 3.11, 27.91], [3.88, 1.94, 26.55], [1.32, 4.25, 26.33], [0.34, 0.69, 25.45]], "relaxed_positions_A": [[0.87, 2.69, 7.18], [2.25, 1.88, 7.44], [2.25, 3.5, 7.45], [0.12, 0.0, 7.75], [0.74, 1.2, 8.1], [0.74, 4.17, 8.1], [3.31, 2.69, 8.54], [4.96, 2.69, 8.57], [2.32, 4.12, 9.04], [2.32, 1.25, 9.04], [2.94, 0.0, 9.5], [0.78, 3.56, 9.81], [0.78, 1.81, 9.81], [2.29, 2.69, 10.06], [3.66, 0.0, 10.79], [0.05, 4.48, 11.02], [0.05, 0.9, 11.02], [3.0, 2.69, 11.37], [3.64, 3.96, 11.81], [3.64, 1.41, 11.81], [0.98, 0.0, 12.25], [2.67, 0.0, 12.28], [0.01, 1.41, 12.72], [0.01, 3.96, 12.72], [0.63, 2.69, 13.17], [3.6, 0.89, 13.51], [3.6, 4.48, 13.51], [5.11, 0.0, 13.76], [1.34, 2.69, 14.48], [2.86, 1.8, 14.73], [2.86, 3.58, 14.73], [0.69, 0.0, 15.07], [1.32, 1.27, 15.52], [1.32, 4.1, 15.52], [3.79, 2.69, 15.96], [0.35, 2.69, 15.99], [2.82, 4.1, 16.43], [2.82, 1.27, 16.43], [3.44, 0.0, 16.87], [1.28, 3.58, 17.22], [1.28, 1.8, 17.22], [2.8, 2.69, 17.47], [4.15, 0.0, 18.18], [0.54, 4.48, 18.43], [0.54, 0.89, 18.43], [3.51, 2.69, 18.77], [4.13, 3.96, 19.22], [4.13, 1.41, 19.22], [1.47, 0.0, 19.66], [3.16, 0.0, 19.69], [0.5, 1.41, 20.13], [0.5, 3.96, 20.13], [1.13, 2.69, 20.57], [4.1, 0.89, 20.91], [4.09, 4.48, 20.93], [0.48, 5.37, 21.17], [1.84, 2.7, 21.88], [3.36, 1.8, 22.12], [3.35, 3.57, 22.17], [1.19, 5.37, 22.47], [1.82, 1.28, 22.88], [1.82, 4.11, 22.96], [4.28, 2.65, 23.38], [0.84, 2.69, 23.39], [3.36, 4.1, 23.9], [3.31, 1.2, 23.79], [3.94, 5.35, 24.25], [1.84, 3.48, 24.66], [1.77, 1.75, 24.54], [3.29, 2.55, 24.88], [2.64, 0.39, 43.27], [4.1, 1.89, 43.05], [1.18, 4.25, 43.04], [2.64, 3.07, 41.63], [0.07, 0.39, 41.6], [3.91, 4.42, 40.23], [1.38, 1.72, 40.23], [2.64, 0.38, 38.84], [0.08, 3.07, 38.86], [3.93, 1.73, 37.48], [1.36, 4.41, 37.48], [2.64, 3.07, 36.1], [0.08, 0.38, 36.1], [3.93, 4.41, 34.72], [1.36, 1.73, 34.72], [2.64, 0.38, 33.34], [0.08, 3.07, 33.34], [3.93, 1.73, 31.96], [1.36, 4.41, 31.96], [2.65, 3.07, 30.56], [0.07, 0.39, 30.6], [3.91, 4.47, 29.19], [1.4, 1.65, 29.2], [2.63, 0.33, 27.66], [0.12, 3.08, 27.97], [3.88, 1.94, 26.59], [1.32, 4.23, 26.39], [0.36, 0.69, 25.49]], "largest_force_eV_per_A": 0.016}, "notes_on_the_results": {"warnings": ["ZnS's bare levels, and so the dipole, are those of its partly filled plane, and may be far from a real surface's. So may the line-up, where the crystals hardly bond."]}, "run_times": ["structure search with the learned potential PET-MAD and D3 (98 atoms): 388 s on 16 vCPUs (AMD EPYC).", "r²SCAN+rVV10 potentials and edges of a bulk crystal in our DFT code, 2 runs (2 to 14 atoms): 4 s each on 16 vCPUs (AMD EPYC).", "HSE06 band edges of a bulk crystal in our DFT code, 2 runs (2 to 14 atoms): 8 to 9 s each on 16 vCPUs (Intel Xeon).", "r²SCAN+rVV10 relaxation of a slab in our DFT code, 5 runs (28 to 98 atoms): 45 to 342 s each on 16 vCPUs (AMD EPYC, Intel Xeon).", "r²SCAN+rVV10 single point of a slab in our DFT code, 5 runs (28 to 98 atoms): 13 to 309 s each on 16 vCPUs (AMD EPYC, Intel Xeon)."]}